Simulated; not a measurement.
{"material": "Pm-3m ZrIr₃(110) on Cc Cu₂GeSe₃(010)", "family": "metals on semiconductors and insulators", "design": {"substrate": "Cu2GeSe3", "film": "ZrIr3", "fit": 1}, "method": "One abrupt interface between two stoichiometric slabs in vacuum, at 0 K, with the film strained to the substrate. Indices are on the axes of each space group's standard setting. Each crystal was relaxed beforehand in r²SCAN+rVV10 in VASP. The learned potential PET-MAD ranked its faces and endings, and with D3 chose the arrangement, and but for magnetic metals and some other magnets set the film's thinning and inner displacements and each slab's far face, which DFT holds as they are. r²SCAN+rVV10 in our DFT code (PAW, 480 eV, dipole correction) relaxed up to 6 Å on each side of the interface, and the same atoms of each slab alone, for up to three pairs of endings. The values are those of the pair with the highest work of separation less the cost of its two cuts, which is the potential's less what the bare slabs gain in DFT. Band edges are those of the unstrained bulk crystals in HSE06, plus any spin–orbit shift from r²SCAN in VASP, lined up by the atoms' potentials in each slab's middle, and followed to the interface along any field there.", "check_against_measurements": {"summary": "The barriers were compared with published measurements on 249 pairs, whatever face was measured and with a pair's two barriers related by its measured gap, and were 0.45 eV off for electrons and 0.53 for holes (root mean square), with the largest misses on wide gaps. Their differences between two substrates under one metal beat predicting none, though for electrons only narrowly without the gaps of over 5 eV, but those between two metals on one substrate didn't: they were 0.44 eV off against 0.38, though 70% of those measured at 0.2 eV or more had the right sign. The works were compared with those of 62 pairs, mostly from liquid drops on ceramics or glass and then raised by 28% (the median by which the solid metals' calculated surface energies exceed their liquids' measured surface tensions), and were 0.76 J/m² too high on average, most of all on nitrides, SiC and diamond, and their differences were worse than predicting none (1.04 against 0.54 J/m²). The dipole is unchecked. Where two metals' barriers were calculated to differ by 0.65 eV or more, the measured difference was typically a third of that, so a ranking of metals is the calculation's, and may not hold in real contacts. The 25 electron barriers that were calculated at 0.6 eV or less, with 1.5 eV or more for holes, were 0.5 eV too low on average. About a fifth of the library was added after this comparison: most of its magnets, ordered alloys and semimetals, every crystal of over 24 atoms, and those with Pr, Nd or a noble gas. Eleven electron barriers with those metals, seven of them Cr's, were then 0.77 eV off, or 0.43 without Cr on BN, which was 2.2 eV too low. Three more were stopped unfinished.", "properties": {"electron barrier": {"bar": "missed, with an error in a change of substrate of 0.63 eV, against a bar of 0.40 and 1.31 for predicting no change", "least_change_taken_as_resolved": "0.65 eV"}, "hole barrier": {"bar": "missed, with an error in a change of substrate of 0.80 eV, against a bar of 0.40 and 1.71 for predicting no change", "least_change_taken_as_resolved": "0.8 eV"}}, "failed": {"a barrier's change between two metals on one substrate": "an error of 0.44 eV, against a bar of 0.40 and 0.38 for predicting no change", "work of separation": "an error in a change of 1.04 J/m², against a bar of 0.45 and 0.54 for predicting no change"}}, "known_limit": "Against measurements of liquid metals on crystals with a gap, this method's works of separation did worse than predicting no change. They are those of ideal, clean faces, and can be many times the measured ones, above all on diamond, SiC and nitrides. Our DFT code often warns that a k-mesh, which is shifted off Γ, lacks the crystal's symmetry. For 107 bulk crystals with that warning, the HSE06 gaps were within 0.1 eV of VASP's. Its effect on the slabs is untested.", "warnings": ["Nothing tests how far the two crystals would react in time, or whether this interface could be grown. Other faces, endings or oxygen contents can give very different values."], "caution": "Some of these results are doubtful; see the notes after them.", "substrate": {"formula": "Cu2GeSe3", "space_group": "Cc", "lattice_lengths_A": [6.754, 11.783, 6.797], "face": "(010)", "cells_in_the_ending": 1, "outer_planes_before_relaxing": "CuGeSe₂, Cu₂Se₂ at 1.9 Å", "on_the_relaxed_bare_face": "each element's outermost atom lies at a depth of 0.0 Å for Se, 0.8 Å for Ge and 0.9 Å for Cu", "hse06_gap_eV": 0.48, "r2scan_rvv10_gap_without_spin_orbit_coupling_eV": 0.08, "spin_orbit_coupling_included": true, "bare_ionisation_energy_eV": 5.32, "bare_electron_affinity_eV": 4.84}, "film": {"formula": "ZrIr3", "space_group": "Pm-3m", "lattice_lengths_A": [3.943, 3.943, 3.943], "face": "(110)", "cells_in_the_ending": 1, "outer_planes_before_relaxing": "Ir₂, ZrIr at 1.4 Å, Ir₂ at 2.8 Å", "on_the_relaxed_bare_face": "each element's outermost atom lies at a depth of 0.0 Å for Ir and 1.3 Å for Zr", "note": "The lattice lengths are the unstrained crystal's, and the bare levels the strained film's.", "bare_work_function_eV": 4.76}, "fit": "2 cells of ZrIr₃(110) on 1 of Cu₂GeSe₃(010), with [1-1-1] along [100], in 43.4 Å² and 88 atoms; the film is strained by −0.2% and −1.1% in the plane and +0.5% along its normal", "values": {"electron_barrier_eV": 0.01, "hole_barrier_eV": 0.47, "work_of_separation_J_per_m2": 3.08, "shortest_distance_across_A": 2.36, "interface_dipole_eV": -0.09}, "standard_errors": {"electron_barrier_eV": 0.2, "hole_barrier_eV": 0.2, "interface_dipole_eV": 0.2}, "definitions": {"electron_barrier_eV": "The substrate's conduction edge less the Fermi level.", "hole_barrier_eV": "The Fermi level less the substrate's valence edge.", "work_of_separation_J_per_m2": "The energy to part the interface into two relaxed slabs, with the film still strained.", "shortest_distance_across_A": "The shortest distance between an atom of the substrate and one of the film.", "interface_dipole_eV": "How far joining raises the film's levels against the substrate's, from where a common vacuum level puts them.", "standard_errors": "Rough allowances for tied endings, a field in a slab, charge in r²SCAN's bands or a semimetal's gap on the k-mesh. They aren't statistical, and leave out the method's own error."}, "search": ["the learned potential PET-MAD, with D3's dispersion, relaxed 32 placings of 2 pairs of endings, and has a work of separation of 3.33 J/m² for this one", "Cu₂GeSe₃ ends, before relaxing and in one cell of its face, in CuGeSe₂, Cu₂Se₂ at 1.9 Å", "ZrIr₃ ends, before relaxing and in one cell of its face, in Ir₂, ZrIr at 1.4 Å, Ir₂ at 2.8 Å"], "other_endings": ["in the same DFT with ZrIr₃ ending in ZrIr, Ir₂ at 1.4 Å, ZrIr at 2.8 Å, which ranks 0.62 J/m² behind: electron barrier 0.04 eV, hole barrier 0.44 eV, dipole −0.96 eV and work of separation 2.46 J/m², with a bare work function of 3.92 eV for ZrIr₃ and Ir–Ge nearest across (its joined cell's furthest atom, of Ge, moved 1.09 Å; less sure, for charge in r²SCAN's own bands)"], "bonding": "shortest distance across 2.36 Å (Ir–Se, the film's atom first); contacts within 1.17 times their covalent radii and 0.7 Å of both atoms' shortest: Ir–Se 9.2 per nm² at 2.36–2.38 Å, Ir–Ge 11.5 per nm² at 2.51–2.67 Å, Ir–Cu 11.5 per nm² at 2.55–2.70 Å", "structure": {"cell_A": [[6.754, 0.0, 0.0], [2.229, 6.421, 0.0], [0.0, 0.0, 50.4]], "symbols": "Se Se Cu Ge Cu Se Se Cu Ge Cu Se Se Se Se Cu Ge Cu Se Se Cu Ge Cu Se Se Se Se Cu Ge Cu Se Se Cu Ge Cu Se Se Se Se Cu Ge Cu Se Se Cu Ge Cu Se Se Zr Ir Ir Ir Zr Ir Ir Ir Zr Ir Ir Ir Zr Ir Ir Ir Zr Ir Ir Ir Zr Ir Ir Ir Zr Ir Ir Ir Zr Ir Ir Ir Zr Ir Ir Ir Zr Ir Ir Ir", "substrate_atoms": 48, "positions_from_the_learned_potential_A": [[2.07, 3.98, 7.28], [4.34, 0.84, 7.18], [8.47, 6.19, 8.08], [4.05, 3.0, 7.95], [3.4, 0.12, 9.28], [5.52, 4.11, 9.39], [1.08, 0.87, 9.42], [7.79, 3.29, 9.35], [6.65, 0.15, 11.32], [4.47, 3.2, 11.35], [2.19, 4.08, 11.35], [4.37, 0.82, 11.36], [5.47, 4.04, 13.35], [1.09, 0.86, 13.35], [3.36, 0.0, 13.36], [7.74, 3.35, 13.38], [6.67, 0.03, 15.27], [2.17, 4.08, 15.29], [4.43, 0.86, 15.31], [4.4, 3.24, 15.33], [3.25, 0.14, 17.22], [7.86, 3.21, 17.24], [5.59, 4.07, 17.25], [0.98, 0.83, 17.25], [2.1, 4.04, 19.24], [4.47, 0.86, 19.24], [6.74, 0.0, 19.25], [4.36, 3.35, 19.27], [3.29, 0.03, 21.16], [5.55, 4.08, 21.19], [1.05, 0.86, 21.2], [7.78, 3.24, 21.23], [6.62, 0.14, 23.12], [4.48, 3.21, 23.13], [2.21, 4.07, 23.14], [4.36, 0.83, 23.14], [5.51, 4.03, 25.09], [1.1, 0.86, 25.12], [5.56, 6.39, 25.1], [7.78, 3.36, 25.21], [6.48, 0.05, 26.87], [2.26, 4.14, 27.15], [4.26, 0.75, 27.14], [4.36, 3.08, 26.9], [4.06, 0.55, 29.62], [1.93, 3.87, 29.51], [5.65, 3.48, 28.9], [0.56, 1.1, 28.88], [6.44, 2.26, 43.22], [4.19, 0.66, 43.13], [6.43, 4.67, 41.93], [4.19, 3.07, 41.93], [4.19, 0.66, 40.46], [6.44, 2.26, 40.52], [4.19, 3.07, 39.08], [6.42, 4.66, 39.08], [6.43, 2.26, 37.69], [4.19, 0.66, 37.69], [6.42, 4.67, 36.29], [4.18, 3.06, 36.29], [4.19, 0.66, 34.92], [6.43, 2.26, 34.88], [4.18, 3.07, 33.5], [6.42, 4.67, 33.5], [6.44, 2.26, 32.11], [4.19, 0.66, 32.18], [6.46, 4.73, 30.72], [4.18, 2.97, 30.69], [4.17, 5.47, 43.22], [1.93, 3.87, 43.13], [1.94, 1.45, 41.93], [8.68, 6.28, 41.93], [1.92, 3.87, 40.46], [4.17, 5.47, 40.52], [8.68, 6.28, 39.08], [1.93, 1.45, 39.08], [4.17, 5.47, 37.69], [1.92, 3.87, 37.69], [1.93, 1.46, 36.29], [8.67, 6.28, 36.29], [1.92, 3.87, 34.89], [4.17, 5.47, 34.87], [8.68, 6.27, 33.5], [1.94, 1.45, 33.5], [4.16, 5.46, 32.06], [1.93, 3.87, 32.06], [2.0, 1.48, 30.71], [8.59, 6.3, 30.68]], "relaxed_positions_A": [[2.07, 3.98, 7.28], [4.34, 0.84, 7.18], [8.47, 6.19, 8.08], [4.05, 3.0, 7.95], [3.4, 0.12, 9.28], [5.52, 4.11, 9.39], [1.08, 0.87, 9.42], [7.79, 3.29, 9.35], [6.65, 0.15, 11.32], [4.47, 3.2, 11.35], [2.19, 4.08, 11.35], [4.37, 0.82, 11.36], [5.47, 4.04, 13.35], [1.09, 0.86, 13.35], [3.36, 0.0, 13.36], [7.74, 3.35, 13.38], [6.67, 0.03, 15.27], [2.17, 4.08, 15.29], [4.43, 0.86, 15.31], [4.4, 3.24, 15.33], [3.25, 0.14, 17.22], [7.86, 3.21, 17.24], [5.59, 4.07, 17.25], [0.98, 0.83, 17.25], [2.1, 4.04, 19.24], [4.47, 0.86, 19.24], [6.74, 0.0, 19.25], [4.36, 3.35, 19.27], [3.29, 0.03, 21.16], [5.55, 4.08, 21.19], [1.05, 0.86, 21.2], [7.78, 3.24, 21.23], [6.62, 0.14, 23.12], [4.48, 3.21, 23.13], [2.21, 4.07, 23.14], [4.36, 0.83, 23.14], [5.51, 4.03, 25.09], [1.11, 0.86, 25.12], [5.56, 6.38, 25.09], [7.79, 3.37, 25.23], [6.48, 0.05, 26.86], [2.28, 4.15, 27.18], [4.26, 0.76, 27.12], [4.38, 3.09, 26.9], [4.03, 0.54, 29.61], [1.92, 3.86, 29.52], [5.63, 3.48, 28.94], [0.56, 1.08, 28.92], [6.44, 2.26, 43.25], [4.19, 0.65, 43.16], [6.43, 4.66, 41.97], [4.18, 3.06, 41.97], [4.19, 0.66, 40.49], [6.43, 2.26, 40.56], [4.19, 3.07, 39.12], [6.42, 4.66, 39.12], [6.43, 2.26, 37.72], [4.18, 0.66, 37.72], [6.42, 4.67, 36.32], [4.18, 3.06, 36.32], [4.18, 0.66, 34.95], [6.43, 2.26, 34.92], [4.17, 3.07, 33.52], [6.42, 4.66, 33.53], [6.43, 2.26, 32.17], [4.18, 0.65, 32.2], [6.45, 4.73, 30.76], [4.16, 2.96, 30.72], [4.17, 5.47, 43.25], [1.93, 3.86, 43.16], [1.93, 1.45, 41.97], [8.68, 6.27, 41.97], [1.92, 3.87, 40.49], [4.17, 5.47, 40.56], [8.68, 6.28, 39.12], [1.93, 1.45, 39.12], [4.17, 5.47, 37.72], [1.92, 3.87, 37.72], [1.93, 1.46, 36.32], [8.67, 6.27, 36.32], [1.92, 3.86, 34.94], [4.17, 5.47, 34.91], [8.67, 6.27, 33.52], [1.92, 1.45, 33.53], [4.15, 5.46, 32.13], [1.94, 3.88, 32.07], [2.0, 1.46, 30.76], [8.57, 6.28, 30.71]], "largest_force_eV_per_A": 0.019}, "notes_on_the_results": {"warnings": ["The Fermi level has reached r²SCAN's own conduction band, whose carriers hold it back, so the barriers are less sure. The edges are read just behind the relaxed atoms.", "The crystals have begun to react or mix, and the values include that. These atoms have lost at least half of their shortest bonds to their own crystal, and are bonded to the other: 1 Ge of Cu₂GeSe₃ (from Se to Ir), 1 Cu of Cu₂GeSe₃ (from Se to Ir) and 1 Se of Cu₂GeSe₃ (from Cu to Ir)."]}, "run_times": ["structure search with the learned potential PET-MAD and D3 (88 atoms): 202 s on 16 vCPUs (AMD EPYC).", "r²SCAN+rVV10 potentials and edges of a bulk crystal in our DFT code (12 atoms): 21 s on 16 vCPUs (AMD EPYC).", "HSE06 band edges of a bulk crystal in our DFT code (12 atoms): 28 s on 16 vCPUs (AMD EPYC).", "r²SCAN+rVV10 relaxation of a slab in our DFT code, 5 runs (40 to 88 atoms): 49 to 541 s each on 16 vCPUs (AMD EPYC, Intel Xeon).", "r²SCAN+rVV10 single point of a slab in our DFT code, 5 runs (40 to 88 atoms): 89 to 463 s each on 16 vCPUs (Intel Xeon)."]}